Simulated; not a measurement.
{"formula": "Ba3WO6", "space_group": "P1", "property": "band gap", "method": {"name": "HSE06, without phonons or spin–orbit coupling, but for the values that name the coupling", "program": "dft"}, "notes": ["The change that spin–orbit coupling makes to the gap is from HSE06 made self-consistent with it.", "Coordinates of k are in the reciprocal axes of the conventional cell."], "caution": "The crystal's structure or ground state is in some doubt; see the notes after the results.", "values": {"band_gap_eV": 4.36, "gap_type": "direct", "valence_top_at": "zone-boundary point k = (0, 0.5, 0)", "conduction_bottom_at": "zone-boundary point k = (0, 0.5, 0)", "least_direct_gap_eV": 4.36, "band_gap_with_spin_orbit_eV": 4.33, "least_direct_gap_with_spin_orbit_eV": 4.33}, "structure": {"cell": {"a": 10.686, "b": 10.559, "c": 10.661, "alpha": 79.94, "beta": 69.73, "gamma": 59.86}, "sites": [["Ba", "1a", 0, 0, 0], ["Ba", "1a", 0.0296, 0.0684, 0.6357], ["Ba", "1a", 0.1029, 0.3801, 0.3822], ["Ba", "1a", 0.0813, 0.7539, 0.5051], ["Ba", "1a", 0.2264, 0.661, 0.128], ["Ba", "1a", 0.2945, 0.2994, -0.0055], ["Ba", "1a", 0.3084, 0.0483, 0.81], ["Ba", "1a", 0.3664, 0.3555, 0.596], ["Ba", "1a", 0.3958, 0.0194, 0.4504], ["Ba", "1a", 0.4894, 0.6767, 0.337], ["Ba", "1a", 0.569, 0.7329, 0.9551], ["Ba", "1a", 0.6076, 0.0177, 0.1069], ["Ba", "1a", 0.6655, 0.3452, 0.8948], ["Ba", "1a", 0.7067, 0.3701, 0.5442], ["Ba", "1a", 0.7159, 0.71, 0.5921], ["Ba", "1a", 0.7731, 0.0389, 0.3665], ["Ba", "1a", 0.871, 0.3724, 0.1366], ["Ba", "1a", 0.9872, 0.6691, 0.8829], ["W", "1a", 0.0089, 0.3805, 0.7384], ["W", "1a", 0.177, 0.0303, 0.2446], ["W", "1a", 0.3447, 0.692, 0.7531], ["W", "1a", 0.5187, 0.3618, 0.2389], ["W", "1a", 0.6753, 0.0374, 0.7421], ["W", "1a", 0.8516, 0.6849, 0.2399], ["O", "1a", 0.033, 0.5156, 0.1476], ["O", "1a", 0.0581, 0.5204, 0.6236], ["O", "1a", 0.065, 0.9298, 0.2498], ["O", "1a", 0.1389, 0.1226, 0.0801], ["O", "1a", 0.1363, 0.8147, 0.7505], ["O", "1a", 0.1478, 0.359, 0.8271], ["O", "1a", 0.1919, 0.2226, 0.6127], ["O", "1a", 0.2158, 0.9288, 0.4145], ["O", "1a", 0.2963, 0.1258, 0.2348], ["O", "1a", 0.2848, 0.565, 0.8766], ["O", "1a", 0.2985, 0.8046, 0.9088], ["O", "1a", 0.3332, 0.518, 0.34], ["O", "1a", 0.3624, 0.8604, 0.1622], ["O", "1a", 0.3938, 0.5908, 0.5966], ["O", "1a", 0.4011, 0.8369, 0.6435], ["O", "1a", 0.4351, 0.3504, 0.1133], ["O", "1a", 0.4799, 0.2185, 0.3518], ["O", "1a", 0.5251, 0.0176, 0.9004], ["O", "1a", 0.5544, 0.5818, 0.7536], ["O", "1a", 0.5665, 0.5065, 0.1211], ["O", "1a", 0.5676, 0.0328, 0.6286], ["O", "1a", 0.6294, 0.3649, 0.3471], ["O", "1a", 0.553, 0.2485, 0.7533], ["O", "1a", 0.6745, 0.8529, 0.3381], ["O", "1a", 0.7185, 0.2029, 0.1367], ["O", "1a", 0.7408, 0.693, 0.1264], ["O", "1a", 0.7979, 0.8282, 0.7284], ["O", "1a", 0.7842, 0.5577, 0.3631], ["O", "1a", 0.7775, 0.0487, 0.8555], ["O", "1a", 0.8417, 0.5115, 0.8651], ["O", "1a", 0.8212, 1.0582, 0.5821], ["O", "1a", 0.8975, 0.3856, 0.6283], ["O", "1a", 0.9126, 0.8127, 0.1137], ["O", "1a", 0.9561, 0.6863, 0.3565], ["O", "1a", 1.001, 0.194, 0.3489], ["O", "1a", 0.9832, 0.2189, 0.8408]], "relaxed_in": "r²SCAN", "starting_structure": "a guess, made by putting other elements into another crystal's structure, and relaxing or resizing it with learned potentials"}, "ground_state": {"method": "r²SCAN", "program": "dft", "energy_above_hull_meV_per_atom": 0, "band_gap_eV": 3.36, "band_gap_with_spin_orbit_eV": 3.32, "magnetic_order": "none"}, "notes_on_the_results": {"notes": ["The valence bands are as high at the zone-boundary point k = (0, 0.5, 0.5), to within 0.01 eV.", "The remaining notes are on the crystal's structure and ground state.", "The crystal's relaxation moved far from the starting structure."], "on_the_method": {"known_error": "In our tests on 35 oxides of early transition metals to which it gave over 4 eV, HSE06's gap was always wider than the measured one, mostly an edge of absorption, by 1.0 eV on average."}}, "run_times": {"this_property": ["HSE06 single point with band energies, 2 runs (60 atoms, 8 k-points): 56 s (bands at 1 k-point) and 2.0 min (bands at 5 k-points) on 32 vCPUs (AMD EPYC).", "HSE06+SOC single point with band energies (60 atoms, 8 k-points, bands at 1 k-point): 7.5 min on 32 vCPUs (AMD EPYC).", "Together these used 5.5 vCPU-hours."]}}